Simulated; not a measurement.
{"formula": "LaNi3Cu2", "space_group": "Cmmm", "property": "plasma frequency and Fermi velocity", "method": {"name": "r²SCAN", "program": "The DFT code and BoltzTraP2 26.3.1", "known_error": "In our tests on 28 metals, its plasma frequencies missed the measured ones by 13% in the median and were mostly too high, most of all in the magnets Fe and FeSn, at 1.7 and 2.6 times the measured."}, "notes": ["BoltzTraP2 interpolated the bands from 381 irreducible k-points. The sums over the Fermi surface are at 300 K, without spin–orbit coupling. The plasma frequency is Drude's, unscreened. All electrons are taken to have one mean free path λ, which isn't calculated. Correlations that make electrons heavier are left out."], "values": {"plasma_frequency_eV": 3.86, "rms_fermi_velocity_1e5_m_per_s": 4.12, "resistivity_times_mean_free_path_1e-16_ohm_m2": 14.4, "lowest_plasma_frequency_eV": 3.44, "highest_plasma_frequency_eV": 4.45, "resistivity_times_mean_free_path_along_best_axis_1e-16_ohm_m2": 11.2, "resistivity_times_mean_free_path_along_worst_axis_1e-16_ohm_m2": 17.8}, "structure": {"cell": {"a": 5.009, "b": 8.601, "c": 4.019}, "sites": [["La", "2a", 0, 0, 0], ["Ni", "2c", 0.5, 0, 0.5], ["Ni", "4i", 0, 0.3422, 0], ["Cu", "4f", 0.25, 0.25, 0.5]], "relaxed_in": "r²SCAN", "starting_structure": "a guess, made by putting other elements into another crystal's structure, and relaxing or resizing it with learned potentials"}, "ground_state": {"method": "r²SCAN", "program": "dft", "energy_above_hull_meV_per_atom": 0, "magnetic_order": "none"}, "notes_on_the_results": {"notes": ["The plasma frequency is 4.45 eV along c, 3.62 along b and 3.44 along a, with a root mean square of 3.86. On their own k-mesh, these sums have 0.48 states per eV and atom at the Fermi level.", "The resistivity times λ is 11.2 × 10⁻¹⁶ Ω m² along c, 15.9 along b and 17.8 along a, with a harmonic mean of 14.4."]}, "run_times": {"this_property": ["r²SCAN single point with band energies, 2 runs (6 atoms, 504 k-points): 18 s (bands at 150 k-points) and 29 s (bands at 320 k-points) on 4 vCPUs (AMD EPYC).", "r²SCAN single point with band energies (6 atoms, 504 k-points, bands at 381 k-points): 7 s on 16 vCPUs (AMD EPYC).", "BoltzTraP2, band interpolation and Boltzmann transport, 2 runs (6 atoms, 6 bands): 6 s (150 irreducible k-points) and 7 s (381 irreducible k-points) on 4 vCPUs (AMD EPYC).", "Together these used 5.9 vCPU-minutes."]}}